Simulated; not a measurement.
{"formula": "AcRh2Si", "space_group": "Cmcm", "property": "electric field gradients and quadrupole couplings", "method": {"name": "r²SCAN", "program": "dft", "known_error": "In our tests on 74 crystals, 83 quadrupole couplings of various elements lay typically 10% from the measured ones, and within 25% four times in five, though small ones can be far off."}, "notes": ["The gradients are for atoms at rest. Vzz is the tensor's principal value of largest size. A site's number counts its element's sites in the structure's order.", "We haven't compared a gradient at Ac with measurement, so the known error doesn't cover it.", "The values leave out spin–orbit coupling."], "caution": "Some of these results are doubtful; see the notes after them.", "values": {"sites": {"Ac": {"Vzz_1e21_V_per_m2": 8.25, "asymmetry": 0.21, "Vzz_axis": "along c"}, "Rh1": {"Vzz_1e21_V_per_m2": 8.66, "asymmetry": 0.86}, "Rh2": {"Vzz_1e21_V_per_m2": 0.88, "asymmetry": 0.35}, "Si": {"Vzz_1e21_V_per_m2": -1.8, "asymmetry": 0.0}}}, "structure": {"cell": {"a": 4.182, "b": 18.148, "c": 4.173}, "sites": [["Ac", "4c", 0, 0.0971, 0.25], ["Rh", "4c", 0, 0.4496, 0.25], ["Rh", "4c", 0, 0.7506, 0.25], ["Si", "4c", 0, 0.3171, 0.25]], "relaxed_in": "r²SCAN", "starting_structure": "a guess, made by putting other elements into another crystal's structure, and relaxing or resizing it with learned potentials"}, "ground_state": {"method": "r²SCAN", "program": "dft", "energy_above_hull_meV_per_atom": 0, "magnetic_order": "none"}, "notes_on_the_results": {"notes": ["At Rh1, Rh2 and Si, a coarser mesh of k-points may change the gradient by up to a quarter, or by 0.04 × 10²¹ V/m² where it is small.", "Where the asymmetry is near 1, Vzz's sign and axis say little."]}, "run_times": {"this_property": ["r²SCAN single point with electric field gradients, 2 runs (8 atoms): 28 s (1,200 k-points) and 72 s (2,500 k-points) on 16 vCPUs (Intel Xeon)."]}}